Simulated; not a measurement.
{"title": "Diffusion of Rh through Ta₂AlC, as an interstitial", "series": ["Guests in Ta₂AlC, between the sites", "Rh in conducting carbides, between the sites"], "method": "Plane-wave PAW DFT in our DFT code, in a neutral periodic cell of the ideal crystal, of fixed size, at 0 K, with no zero-point energy or spin–orbit coupling. The learned potential PET-OMat-S 1.0 proposed starting structures, and gives none of the values. r²SCAN relaxed them with quicker settings: a 2×2×2 k-mesh, a smearing of 0.2 eV, coarser grids, larger cores for a host's late metals, and plane waves that fade out around 390 eV. r²SCAN's energies are single points at those structures, on a 6×6×5 mesh (interpolated from a coarser one) with that cutoff at 450 eV and a search for lower electronic and magnetic states, and are extrapolated from a smearing of 0.1 eV to none. PBEsol, RPBE and optB86b-vdW gave single points on the coarse mesh, with spin only where r²SCAN has moments and with those structures stretched to each one's own lattice, and take r²SCAN's correction for the mesh. Tantalum has 13 valence electrons.", "search": "The potential found 23 forms and tried 59 paths between them. r²SCAN then made 15 relaxations, screened the saddles that could matter by single points, and made 8 climbing-image elastic bands, from bent starts. No saddle's vibrations were calculated. The search lets the guest push out a host atom that stays near, but adds no other defect to the ideal crystal. This is diffusion through the perfect lattice, while in a real film grain boundaries are often much faster.", "definitions": "The migration barrier is the highest saddle of the lowest path found on which the guest can travel without end, over the defect's lowest form. The highest saddle over the guest's own element is the solution energy plus the barrier. The guest comes from face-centred cubic Rh. The host's formation energy takes its carbon from diamond. A relaxation volume is by how much the defect would swell the crystal at a fixed shape (which the bulk modulus also assumes), and directions are on the conventional cell's three axes.", "known_errors": "Interstitials' barriers in compounds haven't been checked against measurements. In tests, a final mesh 1.6 times as dense moved 9 barriers by 0.01 eV on average (0.4% of their size, and 0.03 eV at most), and 21 vacancies' formation energies by 0.03 eV on average (1.4% of their size, and 0.13 eV at most). Cells of twice the size moved 14 barriers by 0.09 eV on average (3.0% of their size, and 0.39 eV at most), and 12 vacancies' formation energies by 0.07 eV on average (2.3% of their size, and 0.29 eV at most). VASP in our DFT code's place moved 7 barriers by 0.01 eV on average (0.3% of their size, and 0.02 eV at most), and 4 vacancies' formation energies by 0.01 eV on average (0.3% of their size, and 0.02 eV at most). The search can miss a lower path or form. Of 53 routes that a test searched again, twice as hard and with other potentials, 4 ended with a saddle or a resting form over 0.1 eV lower, and 2 with one that much higher, by up to 23% of the barrier. ", "host": {"name": "Ta₂AlC", "structure": "layered MAX phase", "space_group": "P6_3/mmc (194)", "r²SCAN lattice constants, Å": [3.076, 3.076, 13.93], "r²SCAN bulk modulus, GPa": 205, "supercell": "128 sites, at least 12.3 Å from their images", "formation energy, eV per atom": {"r²SCAN": -0.62, "PBEsol": -0.58, "RPBE": -0.56, "optB86b-vdW": -0.57}}, "values": {"migration barrier, eV": {"r²SCAN": 0.6, "PBEsol": 0.59, "RPBE": 0.54, "optB86b-vdW": 0.56}, "solution energy, eV": {"r²SCAN": 0.21, "PBEsol": 0.33, "RPBE": 0.28, "optB86b-vdW": 0.3}, "highest saddle over the guest's own element, eV": {"r²SCAN": 0.8, "PBEsol": 0.92, "RPBE": 0.82, "optB86b-vdW": 0.87}, "directions": "That barrier is for travel within the (0 0 1) plane or any equivalent.", "migration barrier in all three dimensions (an upper bound), eV": {"r²SCAN": 9.67, "PBEsol": 9.48, "RPBE": 9.09, "optB86b-vdW": 9.29}, "agreement": "r²SCAN, PBEsol, RPBE and optB86b-vdW put the migration barrier from 0.54 to 0.60 eV, a spread of 10% of r²SCAN's value."}, "rates": {"about": "Each is log₁₀ of a rate in s⁻¹, as ν exp(−E/kT) with that functional's energy. ν is 1.8 THz, the frequency in a sine-shaped well of the limiting hop's r²SCAN height, length and mass. That leaves out the entropy and the number of equivalent hops, which can add two or more decades, and an error of 0.1 eV is 0.75 decades at 400 °C.", "one interstitial's passages over the highest saddle": {"100 °C": {"r²SCAN": 4.2, "PBEsol": 4.2, "RPBE": 4.9, "optB86b-vdW": 4.6}, "400 °C": {"r²SCAN": 7.8, "PBEsol": 7.8, "RPBE": 8.2, "optB86b-vdW": 8.0}, "800 °C": {"r²SCAN": 9.4, "PBEsol": 9.5, "RPBE": 9.7, "optB86b-vdW": 9.6}}}, "the lowest form, in r²SCAN": {"form": "The guest lies off the sites, 1.76 Å from the nearest.", "guest's nearest atoms' distances, Å": {"Al": [2.25, 2.25, 2.25], "Ta": [2.84, 2.84, 2.84, 2.84, 2.85, 2.85]}, "guest's moment, μB": 0.0, "relaxation volume, Å³": 13.1, "atoms around the guest (x y z from it, Å)": "Al 0.00 -2.25 0.00; Al 1.93 1.17 0.00; Al -1.93 1.17 0.00; Ta -1.53 -0.88 2.23; Ta 1.53 -0.88 2.23; Ta -1.53 -0.88 -2.23; Ta 1.53 -0.88 -2.23; Ta 0.00 1.78 2.22; Ta 0.00 1.78 -2.22; C 0.00 0.02 3.48; C 0.00 0.02 -3.48"}, "the highest saddle, in r²SCAN": {"on a hop in which": "the guest moves 3.08 Å", "guest's nearest atoms' distances, Å": {"Al": [2.27, 2.51, 2.52], "Ta": [2.54, 2.54]}, "guest's moment, μB": 0.0, "relaxation volume, Å³": 13.1, "atoms around the guest (x y z from it, Å)": "Al -1.97 1.13 0.00; Al 2.49 0.32 0.00; Al 0.94 -2.34 0.00; Ta 0.95 -0.57 -2.29; Ta 0.95 -0.57 2.29; Al 0.91 2.90 0.00; Al -2.08 -2.30 0.00; Ta -0.65 2.14 -2.22; Ta -0.65 2.14 2.22; Ta -2.19 -0.53 2.22; Ta -2.19 -0.53 -2.22"}, "path": {"about": "Energies here are r²SCAN's with the quicker settings, over form A, which is the lowest with the final ones. These hops can be repeated without end, and each round advances the guest by 2.66 Å along [1 2 0] on average.", "forms": {"A": {"energy, eV": 0.0, "form": "The guest lies off the sites, 1.76 Å from the nearest."}}, "hops": [{"from": "A", "to": "A", "in which": "the guest moves 3.08 Å", "top, eV": 0.64}]}, "run_times": ["r²SCAN relaxation of the perfect supercell, in our DFT code (128 atoms): 80 s on 16 vCPUs (AMD EPYC).", "r²SCAN single points at the full cutoff, on the fine mesh with a search for lower electronic states, and on the coarse mesh, in our DFT code (128 atoms): 339 s on 32 vCPUs (AMD EPYC).", "single points in PBEsol, RPBE, optB86b-vdW, in our DFT code (128 atoms): 121 s on 8 vCPUs (AMD EPYC).", "relaxations of a reference crystal or molecule in each functional, in our DFT code, 10 runs (1 to 8 atoms): 5 to 43 s each on 8 vCPUs (AMD EPYC).", "a search for forms and paths with the learned potential PET-OMat-S 1.0, which only proposes structures (129 atoms): 1,647 s on 8 vCPUs (AMD EPYC).", "a stretch of the search for the lowest path, which is many r²SCAN relaxations and elastic bands, in our DFT code (129 atoms): 466 s on one H100.", "r²SCAN single points at the full cutoff, on the fine mesh with a search for lower electronic states, and on the coarse mesh, in our DFT code, 3 runs (129 atoms): 36 to 54 s each on one H100.", "single points in PBEsol, RPBE, optB86b-vdW, in our DFT code (129 atoms): 21 s on one H100."]}